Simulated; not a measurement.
{"material": "P6₃/mmc Ru₂B₃(10-12) on Pmc2₁ ScAlN₂(010) [wurtzite (10-10)]", "family": "metals on semiconductors and insulators", "design": {"substrate": "ScAlN2", "film": "Ru2B3", "fit": 1}, "method": "One abrupt interface between two stoichiometric slabs in vacuum, at 0 K, with the film strained to the substrate. Indices are on the axes of each space group's standard setting. Each crystal was relaxed beforehand in r²SCAN+rVV10 in VASP. The learned potential PET-MAD ranked its faces and endings, and with D3 chose the arrangement, and but for magnetic metals and some other magnets set the film's thinning and inner displacements and each slab's far face, which DFT holds as they are. r²SCAN+rVV10 in our DFT code (PAW, 480 eV, dipole correction) relaxed up to 6 Å on each side of the interface, and the same atoms of each slab alone, for up to three pairs of endings. The values are those of the pair with the highest work of separation less the cost of its two cuts, which is the potential's less what the bare slabs gain in DFT. Band edges are those of the unstrained bulk crystals in HSE06, plus any spin–orbit shift from r²SCAN in VASP, lined up by the atoms' potentials in each slab's middle, and followed to the interface along any field there.", "check_against_measurements": {"summary": "The barriers were compared with published measurements on 249 pairs, whatever face was measured and with a pair's two barriers related by its measured gap, and were 0.45 eV off for electrons and 0.53 for holes (root mean square), with the largest misses on wide gaps. Their differences between two substrates under one metal beat predicting none, though for electrons only narrowly without the gaps of over 5 eV, but those between two metals on one substrate didn't: they were 0.44 eV off against 0.38, though 70% of those measured at 0.2 eV or more had the right sign. The works were compared with those of 62 pairs, mostly from liquid drops on ceramics or glass and then raised by 28% (the median by which the solid metals' calculated surface energies exceed their liquids' measured surface tensions), and were 0.76 J/m² too high on average, most of all on nitrides, SiC and diamond, and their differences were worse than predicting none (1.04 against 0.54 J/m²). The dipole is unchecked. Where two metals' barriers were calculated to differ by 0.65 eV or more, the measured difference was typically a third of that, so a ranking of metals is the calculation's, and may not hold in real contacts. The 25 electron barriers that were calculated at 0.6 eV or less, with 1.5 eV or more for holes, were 0.5 eV too low on average. About a fifth of the library was added after this comparison: most of its magnets, ordered alloys and semimetals, every crystal of over 24 atoms, and those with Pr, Nd or a noble gas. Eleven electron barriers with those metals, seven of them Cr's, were then 0.77 eV off, or 0.43 without Cr on BN, which was 2.2 eV too low. Three more were stopped unfinished.", "properties": {"electron barrier": {"bar": "missed, with an error in a change of substrate of 0.63 eV, against a bar of 0.40 and 1.31 for predicting no change", "least_change_taken_as_resolved": "0.65 eV"}, "hole barrier": {"bar": "missed, with an error in a change of substrate of 0.80 eV, against a bar of 0.40 and 1.71 for predicting no change", "least_change_taken_as_resolved": "0.8 eV"}}, "failed": {"a barrier's change between two metals on one substrate": "an error of 0.44 eV, against a bar of 0.40 and 0.38 for predicting no change", "work of separation": "an error in a change of 1.04 J/m², against a bar of 0.45 and 0.54 for predicting no change"}}, "known_limit": "Against measurements of liquid metals on crystals with a gap, this method's works of separation did worse than predicting no change. They are those of ideal, clean faces, and can be many times the measured ones, above all on diamond, SiC and nitrides.", "warnings": ["Under this face, ScAlN₂'s ordered cell has planes with unlike shares of Sc and Al, where a random alloy's are alike. So its bare levels and the values belong to this ordering and ending, and needn't be the alloy's.", "ScAlN₂ is a small ordered cell, which stands for a crystal whose mixed atoms are usually disordered. Its gap and band edges may differ from a random one's by a few tenths of an eV.", "Nothing tests how far the two crystals would react in time, or whether this interface could be grown. Other faces, endings or oxygen contents can give very different values."], "caution": "Some of these results are doubtful; see the notes after them.", "substrate": {"formula": "ScAlN2", "space_group": "Pmc2_1", "lattice_lengths_A": [3.322, 5.916, 4.934], "face": "(010)", "cells_in_the_ending": 1, "outer_planes_before_relaxing": "ScN, AlN at 1.0 Å, AlN at 2.8 Å", "on_the_relaxed_bare_face": "each element's outermost atom lies at a depth of 0.0 Å for Sc, 0.0 Å for N and 0.9 Å for Al", "hse06_gap_eV": 4.21, "r2scan_rvv10_gap_without_spin_orbit_coupling_eV": 3.37, "spin_orbit_coupling_included": false, "bare_ionisation_energy_eV": 4.51, "bare_electron_affinity_eV": 0.3}, "film": {"formula": "Ru2B3", "space_group": "P6_3/mmc", "lattice_lengths_A": [2.907, 2.907, 12.76], "face": "(10-12)", "cells_in_the_ending": 1, "outer_planes_before_relaxing": "RuB₂, RuB₂ at 0.9 Å, RuB at 1.4 Å, RuB at 2.0 Å (the cut goes through a plane of RuB₃, and leaves it partly filled, with RuB₂)", "on_the_relaxed_bare_face": "each element's outermost atom lies at a depth of 0.0 Å for B and 0.2 Å for Ru", "note": "The lattice lengths are the unstrained crystal's, and the bare levels the strained film's.", "bare_work_function_eV": 5.03}, "fit": "2 cells of Ru₂B₃(10-12) on 5 of ScAlN₂(010), with [1-210] along [10-1], in 81.9 Å² and 260 atoms; the film is strained by +3.0% and −0.2% in the plane and −0.8% along its normal", "values": {"electron_barrier_eV": 2.01, "hole_barrier_eV": 2.2, "work_of_separation_J_per_m2": 2.86, "shortest_distance_across_A": 1.39, "interface_dipole_eV": 2.72}, "standard_errors": {}, "definitions": {"electron_barrier_eV": "The substrate's conduction edge less the Fermi level.", "hole_barrier_eV": "The Fermi level less the substrate's valence edge.", "work_of_separation_J_per_m2": "The energy to part the interface into two relaxed slabs, with the film still strained.", "shortest_distance_across_A": "The shortest distance between an atom of the substrate and one of the film.", "interface_dipole_eV": "How far joining raises the film's levels against the substrate's, from where a common vacuum level puts them."}, "search": ["the learned potential PET-MAD, with D3's dispersion, relaxed 48 placings of 3 pairs of endings, and has a work of separation of 3.08 J/m² for this one", "ScAlN₂ ends, before relaxing and in one cell of its face, in ScN, AlN at 1.0 Å, AlN at 2.8 Å", "Ru₂B₃ ends, before relaxing and in one cell of its face, in RuB₂, RuB₂ at 0.9 Å, RuB at 1.4 Å, RuB at 2.0 Å (the cut goes through a plane of RuB₃, and leaves it partly filled, with RuB₂)", "ScAlN₂'s indices are on its ordered cell's axes, and its (010) is the (10-10) face of its parent wurtzite"], "other_endings": ["in the same DFT with Ru₂B₃ ending in RuB, RuB at 0.6 Å, RuB₂ at 1.2 Å, RuB₂ at 1.9 Å (the cut goes through a plane of RuB₂, and leaves it partly filled, with RuB), which ranks 0.17 J/m² behind: electron barrier 1.84 eV, hole barrier 2.37 eV, dipole +2.69 eV and work of separation 2.74 J/m², with a bare work function of 4.83 eV for Ru₂B₃ and B–N nearest across (its joined cell's furthest atom, of B, moved 1.86 Å; less sure, for a rearranged joined cell, a rearranged bare slab and the start of a reaction or of mixing)", "in the same DFT with Ru₂B₃ ending in RuB, RuB₂ at 0.7 Å, RuB₂ at 1.4 Å, RuB at 2.0 Å (the cut goes through a plane of Ru₂B, and leaves it partly filled, with RuB), which ranks 0.33 J/m² behind: electron barrier 2.22 eV, hole barrier 1.99 eV, dipole +2.40 eV and work of separation 2.51 J/m², with a bare work function of 4.92 eV for Ru₂B₃ and B–N nearest across (its joined cell's furthest atom, of B, moved 1.49 Å; less sure, for a rearranged joined cell, a rearranged bare slab and the start of a reaction or of mixing)"], "bonding": "shortest distance across 1.39 Å (B–N, the film's atom first); contacts within 1.17 times their covalent radii and 0.7 Å of both atoms' shortest: B–N 3.7 per nm² at 1.39–1.51 Å, Ru–N 2.4 per nm² at 2.30–2.40 Å, B–Sc 7.3 per nm² at 2.36–2.81 Å, Ru–Sc 8.5 per nm² at 2.55–3.15 Å", "structure": {"cell_A": [[3.322, 4.934, 0.0], [-9.965, 9.868, 0.0], [0.0, 0.0, 48.0]], "symbols": "Sc N Al N N Al N Sc Sc N Al N N Al N Sc Sc N Al N N Al N Sc Sc N Al N N Al N Sc Sc N Al N N Al N Sc Sc N Al N N Al N Sc Sc N Al N N Al N Sc Sc N Al N N Al N Sc Sc N Al N N Al N Sc Sc N Al N N Al N Sc Sc N Al N N Al N Sc Sc N Al N N Al N Sc Sc N Al N N Al N Sc Sc N Al N N Al N Sc Sc N Al N N Al N Sc Sc N Al N N Al N Sc Sc N Al N N Al N Sc Sc N Al N N Al N Sc Sc N Al N N Al N Sc Sc N Al N N Al N Sc B Ru Ru B B Ru B B Ru B B Ru Ru B B Ru B B Ru B B Ru Ru B B Ru B B Ru B B Ru Ru B B Ru B B Ru B B Ru Ru B B Ru B B Ru B B Ru Ru B B Ru B B Ru B B Ru Ru B B Ru B B Ru B B Ru Ru B B Ru B B Ru B B Ru Ru B B Ru B B Ru B B Ru Ru B B Ru B B Ru B", "substrate_atoms": 160, "positions_from_the_learned_potential_A": [[-6.65, 9.84, 7.03], [-6.65, 12.73, 7.05], [-4.99, 12.3, 7.89], [-4.99, 10.38, 8.03], [-4.99, 12.84, 9.7], [-8.31, 9.78, 9.82], [-6.65, 10.18, 10.73], [-6.65, 12.34, 10.78], [-6.64, 9.87, 12.85], [-6.64, 12.64, 12.89], [-4.98, 12.24, 13.82], [-4.98, 10.36, 13.94], [-4.98, 12.83, 15.59], [-8.3, 9.78, 15.71], [-6.64, 10.18, 16.64], [-6.64, 12.34, 16.69], [-6.64, 9.87, 18.76], [-6.64, 12.64, 18.81], [-4.98, 12.24, 19.74], [-4.98, 10.36, 19.85], [-4.98, 12.83, 21.51], [-8.3, 9.78, 21.63], [-6.64, 10.18, 22.55], [-6.64, 12.34, 22.6], [-6.68, 9.9, 24.66], [-6.66, 12.65, 24.77], [-4.99, 12.25, 25.68], [-5.01, 10.36, 25.76], [-4.93, 12.82, 27.49], [-8.31, 9.76, 27.52], [-6.65, 10.24, 28.37], [-6.66, 12.48, 28.53], [-3.33, 4.9, 7.03], [-3.33, 7.8, 7.05], [-1.67, 7.37, 7.89], [-1.67, 5.45, 8.03], [-1.67, 7.9, 9.7], [-1.67, 9.78, 9.82], [-3.33, 5.24, 10.73], [-3.33, 7.41, 10.78], [-3.32, 4.94, 12.85], [-3.32, 7.71, 12.89], [-1.66, 7.31, 13.82], [-1.66, 5.43, 13.94], [-1.66, 7.9, 15.59], [-1.66, 9.78, 15.71], [-3.32, 5.24, 16.64], [-3.32, 7.4, 16.69], [-3.32, 4.94, 18.76], [-3.32, 7.71, 18.81], [-1.66, 7.31, 19.74], [-1.66, 5.43, 19.85], [-1.66, 7.9, 21.51], [-1.66, 9.78, 21.63], [-3.32, 5.24, 22.55], [-3.32, 7.4, 22.6], [-3.3, 4.92, 24.64], [-3.34, 7.7, 24.72], [-1.62, 7.28, 25.53], [-1.63, 5.41, 25.73], [-1.58, 7.91, 27.24], [-1.67, 9.77, 27.39], [-3.32, 5.15, 28.3], [-3.3, 7.49, 28.17], [-3.33, 9.84, 7.03], [-6.65, 7.8, 7.05], [-4.99, 7.37, 7.89], [-4.99, 5.45, 8.03], [-4.99, 7.9, 9.7], [-4.99, 9.78, 9.82], [-3.33, 10.18, 10.73], [-6.65, 7.41, 10.78], [-3.32, 9.87, 12.85], [-6.64, 7.71, 12.89], [-4.98, 7.31, 13.82], [-4.98, 5.43, 13.94], [-4.98, 7.9, 15.59], [-4.98, 9.78, 15.71], [-3.32, 10.18, 16.64], [-6.64, 7.4, 16.69], [-3.32, 9.87, 18.76], [-6.64, 7.71, 18.81], [-4.98, 7.31, 19.74], [-4.98, 5.43, 19.85], [-4.98, 7.9, 21.51], [-4.98, 9.78, 21.63], [-3.32, 10.18, 22.55], [-6.64, 7.4, 22.6], [-3.35, 9.85, 24.64], [-6.7, 7.74, 24.71], [-5.05, 7.31, 25.58], [-4.99, 5.45, 25.65], [-5.15, 7.84, 27.38], [-5.01, 9.71, 27.48], [-3.31, 10.02, 28.32], [-6.63, 7.18, 28.68], [-6.65, 14.77, 7.03], [-0.01, 2.86, 7.05], [-8.31, 12.3, 7.89], [-8.31, 10.38, 8.03], [1.66, 2.97, 9.7], [1.66, 4.84, 9.82], [-0.0, 0.31, 10.73], [-0.0, 2.47, 10.78], [-0.0, 0.0, 12.85], [-0.0, 2.77, 12.89], [-8.3, 12.24, 13.82], [-8.3, 10.36, 13.94], [1.66, 2.96, 15.59], [1.66, 4.84, 15.71], [-0.0, 0.31, 16.64], [0.0, 2.47, 16.69], [-0.0, 0.0, 18.76], [-0.0, 2.77, 18.81], [-8.3, 12.24, 19.74], [-8.3, 10.36, 19.85], [1.66, 2.96, 21.51], [1.66, 4.84, 21.63], [-0.0, 0.31, 22.55], [0.0, 2.47, 22.6], [-0.01, 0.01, 24.68], [0.03, 2.78, 24.72], [-8.33, 12.28, 25.7], [-8.33, 10.4, 25.81], [1.6, 3.04, 27.5], [1.59, 4.95, 27.59], [-0.01, 0.31, 28.55], [0.01, 2.65, 28.77], [-0.01, 4.9, 7.03], [-0.01, 7.8, 7.05], [-1.67, 2.43, 7.89], [1.65, 5.45, 8.03], [-1.67, 2.97, 9.7], [-1.67, 4.84, 9.82], [-0.0, 5.24, 10.73], [-0.0, 7.41, 10.78], [0.0, 4.94, 12.85], [0.0, 7.71, 12.89], [-1.66, 2.38, 13.82], [1.66, 5.43, 13.94], [-1.66, 2.96, 15.59], [-1.66, 4.84, 15.71], [-0.0, 5.24, 16.64], [-0.0, 7.4, 16.69], [0.0, 4.94, 18.76], [0.0, 7.71, 18.81], [-1.66, 2.38, 19.74], [1.66, 5.43, 19.85], [-1.66, 2.96, 21.51], [-1.66, 4.84, 21.63], [-0.0, 5.24, 22.55], [-0.0, 7.4, 22.6], [0.04, 4.94, 24.66], [0.06, 7.69, 24.7], [-1.61, 2.4, 25.66], [1.68, 5.45, 25.81], [-1.51, 2.98, 27.44], [-1.56, 4.88, 27.53], [0.0, 5.41, 28.54], [0.02, 7.6, 28.44], [-2.96, 6.18, 40.97], [-0.97, 6.67, 40.92], [0.78, 2.02, 40.68], [-7.06, 12.24, 40.57], [-5.43, 7.78, 40.24], [-3.3, 8.17, 40.05], [-0.97, 3.17, 40.08], [0.66, 3.87, 39.6], [-7.16, 8.89, 39.53], [-5.03, 9.28, 39.41], [-3.26, 4.62, 39.05], [-1.03, 4.96, 38.73], [-7.69, 12.71, 38.47], [-5.47, 13.07, 38.24], [-5.48, 6.04, 38.02], [-3.29, 6.4, 37.74], [0.56, 3.95, 37.72], [2.25, 4.63, 37.24], [-7.18, 7.13, 37.2], [-5.01, 7.5, 36.97], [-1.67, 5.37, 36.71], [0.54, 5.72, 36.43], [-7.76, 10.99, 36.19], [-7.21, 8.9, 35.94], [-3.87, 6.77, 35.69], [-1.68, 7.14, 35.43], [0.5, 2.22, 35.4], [-7.77, 12.77, 34.91], [-5.58, 7.86, 34.91], [-3.4, 8.24, 34.66], [-1.71, 3.62, 34.37], [0.49, 4.0, 34.13], [-7.81, 9.28, 33.87], [-5.6, 9.63, 33.68], [-3.93, 5.02, 33.38], [-1.73, 5.4, 33.13], [-7.87, 12.85, 33.07], [-6.16, 13.5, 32.53], [-5.66, 6.11, 32.65], [-3.46, 6.49, 32.42], [-0.07, 4.36, 31.96], [2.11, 4.76, 31.77], [-4.54, 12.44, 31.56], [-5.85, 7.98, 31.2], [-2.36, 5.75, 31.03], [-0.25, 6.14, 30.74], [-7.51, 11.58, 30.76], [-6.8, 10.33, 29.74], [-4.1, 6.95, 30.55], [-2.03, 7.36, 30.34], [-1.3, 8.65, 40.97], [-2.63, 4.2, 40.92], [2.44, 4.49, 40.68], [-8.72, 9.77, 40.57], [-3.77, 10.25, 40.24], [-4.96, 5.7, 40.05], [0.69, 5.63, 40.08], [-1.01, 1.41, 39.6], [-5.5, 11.36, 39.53], [-6.69, 6.82, 39.41], [-1.6, 7.09, 39.05], [0.63, 7.42, 38.73], [-9.36, 10.25, 38.47], [-7.13, 10.61, 38.24], [-3.82, 8.51, 38.02], [-1.63, 8.86, 37.74], [-1.1, 1.48, 37.72], [0.59, 2.16, 37.24], [-5.51, 9.59, 37.2], [-3.35, 9.96, 36.97], [-0.01, 7.83, 36.71], [-1.12, 3.26, 36.43], [-6.09, 13.46, 36.19], [-5.55, 11.37, 35.94], [-2.21, 9.24, 35.69], [-3.34, 4.67, 35.43], [2.16, 4.69, 35.4], [-9.43, 10.3, 34.89], [-3.92, 10.34, 34.92], [-5.06, 5.76, 34.65], [-0.04, 6.1, 34.38], [-1.17, 1.52, 34.11], [-6.15, 11.74, 33.89], [-3.98, 12.12, 33.56], [-2.25, 7.52, 33.38], [-0.09, 7.86, 33.11], [-9.49, 10.38, 33.01], [-7.8, 11.07, 32.5], [-3.98, 8.62, 32.66], [-1.79, 8.97, 32.34], [-1.8, 1.88, 31.94], [0.49, 2.29, 31.77], [-6.17, 10.01, 31.62], [-4.11, 10.43, 31.27], [-0.66, 8.33, 30.95], [-1.87, 3.69, 30.88], [3.16, 4.79, 29.89], [-6.48, 13.22, 30.79], [-2.45, 9.4, 30.36], [-3.53, 4.95, 29.78]], "relaxed_positions_A": [[-6.65, 9.84, 7.03], [-6.65, 12.73, 7.05], [-4.99, 12.3, 7.89], [-4.99, 10.38, 8.03], [-4.99, 12.84, 9.7], [-8.31, 9.78, 9.82], [-6.65, 10.18, 10.73], [-6.65, 12.34, 10.78], [-6.64, 9.87, 12.85], [-6.64, 12.64, 12.89], [-4.98, 12.24, 13.82], [-4.98, 10.36, 13.94], [-4.98, 12.83, 15.59], [-8.3, 9.78, 15.71], [-6.64, 10.18, 16.64], [-6.64, 12.34, 16.69], [-6.64, 9.87, 18.76], [-6.64, 12.64, 18.81], [-4.98, 12.24, 19.74], [-4.98, 10.36, 19.85], [-4.98, 12.83, 21.51], [-8.3, 9.78, 21.63], [-6.64, 10.18, 22.55], [-6.64, 12.34, 22.6], [-6.69, 9.89, 24.68], [-6.67, 12.64, 24.76], [-5.0, 12.22, 25.7], [-5.02, 10.34, 25.76], [-4.94, 12.79, 27.49], [-8.32, 9.72, 27.52], [-6.67, 10.21, 28.39], [-6.67, 12.48, 28.57], [-3.33, 4.9, 7.03], [-3.33, 7.8, 7.05], [-1.67, 7.37, 7.89], [-1.67, 5.45, 8.03], [-1.67, 7.9, 9.7], [-1.67, 9.78, 9.82], [-3.33, 5.24, 10.73], [-3.33, 7.41, 10.78], [-3.32, 4.94, 12.85], [-3.32, 7.71, 12.89], [-1.66, 7.31, 13.82], [-1.66, 5.43, 13.94], [-1.66, 7.9, 15.59], [-1.66, 9.78, 15.71], [-3.32, 5.24, 16.64], [-3.32, 7.4, 16.69], [-3.32, 4.94, 18.76], [-3.32, 7.71, 18.81], [-1.66, 7.31, 19.74], [-1.66, 5.43, 19.85], [-1.66, 7.9, 21.51], [-1.66, 9.78, 21.63], [-3.32, 5.24, 22.55], [-3.32, 7.4, 22.6], [-3.3, 4.92, 24.65], [-3.34, 7.71, 24.7], [-1.62, 7.27, 25.53], [-1.63, 5.4, 25.74], [-1.59, 7.92, 27.23], [-1.68, 9.77, 27.39], [-3.32, 5.17, 28.29], [-3.29, 7.46, 28.18], [-3.33, 9.84, 7.03], [-6.65, 7.8, 7.05], [-4.99, 7.37, 7.89], [-4.99, 5.45, 8.03], [-4.99, 7.9, 9.7], [-4.99, 9.78, 9.82], [-3.33, 10.18, 10.73], [-6.65, 7.41, 10.78], [-3.32, 9.87, 12.85], [-6.64, 7.71, 12.89], [-4.98, 7.31, 13.82], [-4.98, 5.43, 13.94], [-4.98, 7.9, 15.59], [-4.98, 9.78, 15.71], [-3.32, 10.18, 16.64], [-6.64, 7.4, 16.69], [-3.32, 9.87, 18.76], [-6.64, 7.71, 18.81], [-4.98, 7.31, 19.74], [-4.98, 5.43, 19.85], [-4.98, 7.9, 21.51], [-4.98, 9.78, 21.63], [-3.32, 10.18, 22.55], [-6.64, 7.4, 22.6], [-3.36, 9.86, 24.65], [-6.71, 7.73, 24.7], [-5.06, 7.32, 25.6], [-4.99, 5.45, 25.65], [-5.13, 7.84, 27.4], [-5.01, 9.71, 27.52], [-3.31, 10.07, 28.31], [-6.64, 7.2, 28.71], [-6.65, 14.77, 7.03], [-0.01, 2.86, 7.05], [-8.31, 12.3, 7.89], [-8.31, 10.38, 8.03], [1.66, 2.97, 9.7], [1.66, 4.84, 9.82], [-0.0, 0.31, 10.73], [-0.0, 2.47, 10.78], [0.0, 0.0, 12.85], [0.0, 2.77, 12.89], [-8.3, 12.24, 13.82], [-8.3, 10.36, 13.94], [1.66, 2.96, 15.59], [1.66, 4.84, 15.71], [0.0, 0.31, 16.64], [0.0, 2.47, 16.69], [0.0, 0.0, 18.76], [0.0, 2.77, 18.81], [-8.3, 12.24, 19.74], [-8.3, 10.36, 19.85], [1.66, 2.96, 21.51], [1.66, 4.84, 21.63], [0.0, 0.31, 22.55], [0.0, 2.47, 22.6], [-0.01, -0.0, 24.69], [0.02, 2.78, 24.72], [-8.33, 12.26, 25.73], [-8.34, 10.37, 25.81], [1.58, 3.0, 27.52], [1.56, 4.9, 27.6], [-0.03, 0.27, 28.55], [-0.0, 2.54, 28.79], [-0.01, 4.9, 7.03], [-0.01, 7.8, 7.05], [-1.67, 2.43, 7.89], [1.65, 5.45, 8.03], [-1.67, 2.97, 9.7], [-1.67, 4.84, 9.82], [-0.0, 5.24, 10.73], [-0.0, 7.41, 10.78], [0.0, 4.94, 12.85], [0.0, 7.71, 12.89], [-1.66, 2.38, 13.82], [1.66, 5.43, 13.94], [-1.66, 2.96, 15.59], [-1.66, 4.84, 15.71], [0.0, 5.24, 16.64], [0.0, 7.4, 16.69], [0.0, 4.94, 18.76], [0.0, 7.71, 18.81], [-1.66, 2.38, 19.74], [1.66, 5.43, 19.85], [-1.66, 2.96, 21.51], [-1.66, 4.84, 21.63], [0.0, 5.24, 22.55], [0.0, 7.4, 22.6], [0.04, 4.93, 24.67], [0.06, 7.69, 24.69], [-1.61, 2.39, 25.68], [1.67, 5.43, 25.81], [-1.51, 2.97, 27.46], [-1.55, 4.86, 27.55], [-0.0, 5.44, 28.51], [0.02, 7.6, 28.45], [-2.94, 6.21, 40.96], [-0.95, 6.69, 40.91], [0.8, 2.05, 40.67], [-7.04, 12.27, 40.55], [-5.41, 7.8, 40.22], [-3.28, 8.2, 40.04], [-0.95, 3.19, 40.06], [0.68, 3.9, 39.59], [-7.14, 8.91, 39.52], [-5.0, 9.31, 39.4], [-3.24, 4.64, 39.04], [-1.01, 4.98, 38.71], [-7.67, 12.74, 38.45], [-5.44, 13.1, 38.23], [-5.46, 6.07, 38.01], [-3.27, 6.42, 37.72], [0.59, 3.97, 37.71], [2.27, 4.65, 37.22], [-7.15, 7.15, 37.18], [-4.98, 7.52, 36.95], [-1.64, 5.39, 36.69], [0.57, 5.75, 36.42], [-7.73, 11.02, 36.18], [-7.19, 8.92, 35.92], [-3.84, 6.8, 35.67], [-1.66, 7.16, 35.41], [0.53, 2.24, 35.38], [-7.75, 12.8, 34.9], [-5.56, 7.89, 34.89], [-3.38, 8.26, 34.65], [-1.68, 3.65, 34.35], [0.5, 4.03, 34.12], [-7.79, 9.32, 33.84], [-5.58, 9.66, 33.68], [-3.9, 5.06, 33.37], [-1.72, 5.45, 33.12], [-7.86, 12.88, 33.06], [-6.17, 13.55, 32.53], [-5.65, 6.15, 32.64], [-3.45, 6.53, 32.42], [-0.06, 4.4, 31.96], [2.09, 4.79, 31.8], [-4.55, 12.46, 31.59], [-5.86, 7.96, 31.29], [-2.37, 5.8, 31.01], [-0.24, 6.2, 30.77], [-7.51, 11.62, 30.76], [-6.92, 10.39, 29.74], [-4.1, 7.0, 30.56], [-2.01, 7.4, 30.33], [-1.28, 8.68, 40.96], [-2.61, 4.22, 40.91], [2.46, 4.51, 40.67], [-8.7, 9.8, 40.55], [-3.75, 10.27, 40.22], [-4.94, 5.73, 40.04], [0.71, 5.66, 40.06], [-0.98, 1.43, 39.59], [-5.48, 11.38, 39.52], [-6.66, 6.84, 39.4], [-1.58, 7.11, 39.04], [0.65, 7.45, 38.71], [-9.33, 10.27, 38.45], [-7.1, 10.63, 38.23], [-3.8, 8.53, 38.01], [-1.6, 8.89, 37.72], [-1.08, 1.51, 37.71], [0.61, 2.19, 37.22], [-5.49, 9.62, 37.18], [-3.32, 9.99, 36.95], [0.02, 7.86, 36.69], [-1.09, 3.28, 36.42], [-6.07, 13.49, 36.18], [-5.53, 11.39, 35.92], [-2.18, 9.26, 35.67], [-3.32, 4.7, 35.41], [2.19, 4.71, 35.38], [-9.41, 10.33, 34.87], [-3.9, 10.38, 34.91], [-5.04, 5.78, 34.65], [-0.02, 6.13, 34.35], [-1.16, 1.55, 34.09], [-6.13, 11.77, 33.88], [-3.97, 12.15, 33.58], [-2.22, 7.55, 33.38], [-0.07, 7.9, 33.09], [-9.48, 10.42, 33.0], [-7.78, 11.11, 32.48], [-3.95, 8.66, 32.65], [-1.76, 9.01, 32.32], [-1.76, 1.93, 31.93], [0.45, 2.34, 31.79], [-6.11, 10.02, 31.59], [-4.07, 10.47, 31.3], [-0.64, 8.39, 30.92], [-1.85, 3.75, 30.86], [3.16, 4.76, 29.9], [-6.52, 13.21, 30.81], [-2.43, 9.44, 30.34], [-3.53, 4.99, 29.78]], "largest_force_eV_per_A": 0.064}, "notes_on_the_results": {"warnings": ["The joined cell has rearranged, moving an atom of B in Ru₂B₃ by 1.6 Å, and another search could end elsewhere.", "The crystals have begun to react or mix, and the values include that. These atoms have lost at least half of their shortest bonds to their own crystal, and are bonded to the other: 2 B of Ru₂B₃ (from B to N).", "Alone, the slab of Ru₂B₃ has rearranged, moving an atom of B by 1.8 Å. Its bare levels are that slab's, and the work is measured against it."]}, "run_times": ["structure search with the learned potential PET-MAD and D3 (260 atoms): 862 s on 16 vCPUs (AMD EPYC).", "r²SCAN+rVV10 potentials and edges of a bulk crystal in our DFT code (8 atoms): 4 s on 16 vCPUs (AMD EPYC).", "HSE06 band edges of a bulk crystal in our DFT code (8 atoms): 5 s on 16 vCPUs (AMD EPYC).", "r²SCAN+rVV10 relaxation of a slab in our DFT code, 7 runs (100 to 260 atoms): 96 to 2,415 s each on 16 vCPUs (AMD EPYC, Intel Xeon).", "r²SCAN+rVV10 single point of a slab in our DFT code, 7 runs (100 to 260 atoms): 53 to 918 s each on 16 vCPUs (AMD EPYC, Intel Xeon)."]}